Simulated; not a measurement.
{"formula": "MgWRh6", "space_group": "P4/mmm", "property": "plasma frequency and Fermi velocity", "method": {"name": "r²SCAN", "program": "The DFT code and BoltzTraP2 26.3.1", "known_error": "In our tests on 28 metals, its plasma frequencies missed the measured ones by 13% in the median and were mostly too high, most of all in the magnets Fe and FeSn, at 1.7 and 2.6 times the measured."}, "notes": ["BoltzTraP2 interpolated the bands from 7776 irreducible k-points. The sums over the Fermi surface are at 300 K, without spin–orbit coupling. The plasma frequency is Drude's, unscreened. All electrons are taken to have one mean free path λ, which isn't calculated. Correlations that make electrons heavier are left out."], "values": {"plasma_frequency_eV": 5.07, "rms_fermi_velocity_1e5_m_per_s": 4.14, "resistivity_times_mean_free_path_1e-16_ohm_m2": 8.82, "lowest_plasma_frequency_eV": 4.94, "highest_plasma_frequency_eV": 5.13, "resistivity_times_mean_free_path_along_best_axis_1e-16_ohm_m2": 8.75, "resistivity_times_mean_free_path_along_worst_axis_1e-16_ohm_m2": 8.85}, "structure": {"cell": {"a": 5.442, "c": 3.813}, "sites": [["Mg", "1a", 0, 0, 0], ["W", "1c", 0.5, 0.5, 0], ["Rh", "2f", 0, 0.5, 0], ["Rh", "4k", 0.2561, 0.2561, 0.5]], "relaxed_in": "r²SCAN", "starting_structure": "a guess, made by putting other elements into another crystal's structure, and relaxing or resizing it with learned potentials"}, "ground_state": {"method": "r²SCAN", "program": "dft", "energy_above_hull_meV_per_atom": 0, "magnetic_order": "none"}, "notes_on_the_results": {"notes": ["The plasma frequency is 5.13 eV in the ab plane and 4.94 along c, with a root mean square of 5.07. On their own k-mesh, these sums have 0.81 states per eV and atom at the Fermi level.", "The resistivity times λ is 8.85 × 10⁻¹⁶ Ω m² in the ab plane and 8.75 along c, with a harmonic mean of 8.82."]}, "run_times": {"this_property": ["r²SCAN single point with band energies, 2 runs (8 atoms, 350 k-points): 17 s (bands at 180 k-points) and 18 s (bands at 80 k-points) on 4 vCPUs.", "r²SCAN single point with band energies, 17 runs (8 atoms, 350 k-points): from 9 s (bands at 441 k-points) to 24 s (bands at 1,111 k-points) on 16 vCPUs, summing to 4.5 min.", "BoltzTraP2, band interpolation and Boltzmann transport, 5 runs (8 atoms, 8 bands): from 5 s (80 irreducible k-points) to 63 s (2,873 irreducible k-points) on 4 vCPUs (Intel Xeon), summing to 93 s.", "BoltzTraP2, band interpolation and Boltzmann transport (8 atoms, 8 bands, 7,776 irreducible k-points): 4.6 min on 32 vCPUs (Intel Xeon).", "Together these used 3.8 vCPU-hours."]}}